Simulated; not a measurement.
{"material": "P4₂/mnm TiO₂(110) on Cccm SrGa₂Te₄(010)", "family": "junctions of semiconductors and insulators", "design": {"substrate": "SrGa2Te4", "film": "TiO2", "fit": 1}, "method": "One abrupt interface between two stoichiometric slabs in vacuum, at 0 K, with the film strained to the substrate. Indices are on the axes of each space group's standard setting. Each crystal was relaxed beforehand in r²SCAN+rVV10 in VASP. The learned potential PET-MAD ranked its faces and endings, and with D3 chose the arrangement, and but for magnetic metals and some other magnets set the film's thinning and inner displacements and each slab's far face, which DFT holds as they are. r²SCAN+rVV10 in our DFT code (PAW, 480 eV, dipole correction) relaxed up to 6 Å on each side of the interface, and the same atoms of each slab alone, for up to three pairs of endings. The values are those of the pair with the highest work of separation less the cost of its two cuts, which is the potential's less what the bare slabs gain in DFT. Band edges are those of the unstrained bulk crystals in HSE06, plus any spin–orbit shift from r²SCAN in VASP, lined up by the atoms' potentials in each slab's middle, and followed to the interface along any field there.", "check_against_measurements": {"summary": "The valence offsets were compared with published measurements on 103 pairs, whatever face was measured, and the conduction offsets on 40, many of them derived from measured gaps. They were 0.91 and 0.93 eV off (root mean square). Half of the valence offsets were within 0.38 eV, but 19 missed by over 1 eV, and the worst by 3.9 eV. Sorted afterwards, those with a face that is said to be made neutral by a partly filled plane, or with a warning of a field, did no better than predicting no change, and those with a gap of over 6 eV were about 1.2 eV off. The work and the dipole are unchecked. About a fifth of the library was added after this comparison: most of its magnets, ordered alloys and semimetals, every crystal of over 24 atoms, and those with Pr, Nd or a noble gas.", "properties": {"valence offset": {"bar": "missed, with a mean error in a change of 0.92 eV, against a bar of 0.35 and 1.76 for predicting no change", "least_change_taken_as_resolved": "0.95 eV"}, "conduction offset": {"bar": "missed, with a mean error in a change of 0.70 eV, against a bar of 0.35 and 1.42 for predicting no change", "least_change_taken_as_resolved": "0.95 eV"}}}, "known_limit": "Our DFT code often warns that a k-mesh, which is shifted off Γ, lacks the crystal's symmetry. For 107 bulk crystals with that warning, the HSE06 gaps were within 0.1 eV of VASP's. Its effect on the slabs is untested.", "warnings": ["Nothing tests how far the two crystals would react in time, or whether this interface could be grown. Other faces, endings or oxygen contents can give very different values."], "caution": "Some of these results are doubtful; see the notes after them.", "substrate": {"formula": "SrGa2Te4", "space_group": "Cccm", "lattice_lengths_A": [6.724, 11.68, 11.715], "face": "(010)", "cells_in_the_ending": 1, "outer_planes_before_relaxing": "Sr, Te₂ at 0.9 Å, Ga₄Te₄ at 2.9 Å (the cut goes through a plane of Sr₂, and leaves it partly filled, with Sr)", "on_the_relaxed_bare_face": "each element's outermost atom lies at a depth of 0.0 Å for Sr, 0.2 Å for Te and 2.1 Å for Ga", "hse06_gap_eV": 0.85, "r2scan_rvv10_gap_without_spin_orbit_coupling_eV": 0.66, "spin_orbit_coupling_included": true, "bare_ionisation_energy_eV": 4.14, "bare_electron_affinity_eV": 3.3}, "film": {"formula": "TiO2", "space_group": "P4_2/mnm", "lattice_lengths_A": [4.587, 4.587, 2.957], "face": "(110)", "cells_in_the_ending": 1, "outer_planes_before_relaxing": "O, Ti₂O₂ at 1.3 Å, O at 2.5 Å", "on_the_relaxed_bare_face": "each element's outermost atom lies at a depth of 0.0 Å for O and 1.1 Å for Ti", "note": "The lattice lengths are the unstrained crystal's, and the bare levels the strained film's.", "hse06_gap_eV": 3.37, "r2scan_rvv10_gap_without_spin_orbit_coupling_eV": 2.21, "spin_orbit_coupling_included": false, "bare_ionisation_energy_eV": 8.06, "bare_electron_affinity_eV": 4.69}, "fit": "4 cells of TiO₂(110) on 1 of SrGa₂Te₄(010), with [1-10] along [100], in 78.8 Å² and 200 atoms; the film is strained by +3.6% and −1.0% in the plane and +0.4% along its normal", "values": {"valence_offset_eV": -2.97, "conduction_offset_eV": -0.44, "work_of_separation_J_per_m2": 0.43, "shortest_distance_across_A": 2.49, "interface_dipole_eV": 0.95, "alignment": "staggered (type II), with the lower conduction edge in TiO₂ and the higher valence edge in SrGa₂Te₄"}, "standard_errors": {"valence_offset_eV": 0.2, "conduction_offset_eV": 0.2, "interface_dipole_eV": 0.2}, "definitions": {"valence_offset_eV": "The film's valence edge less the substrate's.", "conduction_offset_eV": "The film's conduction edge less the substrate's.", "work_of_separation_J_per_m2": "The energy to part the interface into two relaxed slabs, with the film still strained.", "shortest_distance_across_A": "The shortest distance between an atom of the substrate and one of the film.", "interface_dipole_eV": "How far joining raises the film's levels against the substrate's, from where a common vacuum level puts them.", "standard_errors": "Rough allowances for tied endings, a field in a slab, charge in r²SCAN's bands or a semimetal's gap on the k-mesh. They aren't statistical, and leave out the method's own error."}, "search": ["the learned potential PET-MAD, with D3's dispersion, relaxed 32 placings, and has a work of separation of 0.63 J/m² for this one", "SrGa₂Te₄ ends, before relaxing and in one cell of its face, in Sr, Te₂ at 0.9 Å, Ga₄Te₄ at 2.9 Å (the cut goes through a plane of Sr₂, and leaves it partly filled, with Sr)", "TiO₂ ends, before relaxing and in one cell of its face, in O, Ti₂O₂ at 1.3 Å, O at 2.5 Å"], "other_endings": [], "bonding": "shortest distance across 2.49 Å (O–Sr, the film's atom first); contacts within 1.17 times their covalent radii and 0.7 Å of both atoms' shortest: O–Sr 3.8 per nm² at 2.49–2.84 Å", "structure": {"cell_A": [[6.724, 0.0, 0.0], [0.0, 11.715, 0.0], [0.0, 0.0, 56.0]], "symbols": "Sr Te Te Ga Ga Te Te Te Te Ga Ga Te Te Sr Sr Te Te Ga Ga Te Te Te Te Ga Ga Te Te Sr Sr Te Te Ga Ga Te Te Te Te Ga Ga Te Te Sr Sr Te Te Ga Ga Te Te Te Te Ga Ga Te Te Sr O Ti Ti O O O O Ti Ti O O O O Ti Ti O O O O Ti Ti O O O O Ti Ti O O O O Ti Ti O O O O Ti Ti O O O O Ti Ti O O O O Ti Ti O O O O Ti Ti O O O O Ti Ti O O O O Ti Ti O O O O Ti Ti O O O O Ti Ti O O O O Ti Ti O O O O Ti Ti O O O O Ti Ti O O O O Ti Ti O O O O Ti Ti O O O O Ti Ti O O O O Ti Ti O O O O Ti Ti O O O O Ti Ti O O O O Ti Ti O O O", "substrate_atoms": 56, "positions_from_the_learned_potential_A": [[0.0, 8.78, 6.6], [5.24, 11.71, 6.74], [1.48, 5.85, 6.74], [3.49, 0.09, 8.71], [3.24, 5.76, 8.71], [1.81, 9.76, 8.94], [1.79, 2.08, 8.73], [4.92, 7.8, 8.94], [4.94, 3.77, 8.72], [0.09, 0.12, 8.9], [6.63, 5.73, 8.9], [5.05, 0.01, 10.85], [1.67, 5.84, 10.84], [3.36, 8.79, 11.73], [3.36, 2.93, 11.73], [1.76, 0.0, 12.62], [4.97, 5.86, 12.62], [6.72, 0.0, 14.56], [0.01, 5.86, 14.56], [5.04, 9.67, 14.65], [5.04, 2.04, 14.65], [1.68, 7.9, 14.65], [1.68, 3.82, 14.65], [3.37, 0.0, 14.74], [3.35, 5.86, 14.74], [1.61, 0.0, 16.68], [5.12, 5.86, 16.68], [0.0, 8.79, 17.57], [0.0, 2.93, 17.57], [5.12, 0.0, 18.46], [1.61, 5.86, 18.46], [3.35, 0.0, 20.4], [3.37, 5.86, 20.4], [1.68, 9.67, 20.49], [1.68, 2.04, 20.49], [5.04, 7.9, 20.49], [5.04, 3.82, 20.49], [0.01, 0.0, 20.58], [6.72, 5.86, 20.58], [4.97, 0.0, 22.52], [1.76, 5.86, 22.52], [3.36, 8.79, 23.41], [3.36, 2.93, 23.41], [1.72, 0.01, 24.35], [4.99, 5.85, 24.04], [6.7, 11.65, 26.34], [0.03, 5.95, 25.99], [4.99, 9.68, 26.43], [5.02, 2.01, 26.27], [1.71, 7.94, 26.18], [1.69, 3.88, 26.18], [3.33, 11.7, 26.49], [3.37, 5.92, 26.18], [1.6, 0.05, 28.46], [5.16, 5.99, 28.01], [6.64, 3.04, 28.98], [2.13, 1.59, 49.4], [5.49, 1.6, 47.97], [2.11, 3.06, 48.32], [4.24, 3.05, 48.27], [0.02, 3.06, 48.29], [2.12, 1.59, 46.86], [5.52, 1.59, 46.16], [2.28, 1.6, 45.01], [5.72, 3.06, 44.82], [0.81, 3.06, 44.89], [3.46, 3.06, 44.92], [5.51, 1.6, 43.64], [2.14, 1.6, 42.92], [5.51, 1.6, 41.65], [2.15, 3.06, 41.65], [4.2, 3.05, 41.66], [0.09, 3.06, 41.65], [2.14, 1.6, 40.39], [5.5, 1.6, 39.66], [2.14, 1.6, 38.4], [5.51, 3.06, 38.4], [0.84, 3.05, 38.4], [3.45, 3.06, 38.4], [5.51, 1.6, 37.13], [2.14, 1.6, 36.41], [5.36, 1.6, 35.14], [1.9, 3.06, 35.25], [4.18, 3.06, 35.13], [0.1, 3.05, 35.2], [2.06, 1.61, 33.87], [5.58, 1.59, 33.22], [2.11, 1.56, 32.05], [5.31, 3.06, 31.99], [1.07, 3.06, 31.48], [3.46, 3.06, 31.91], [5.54, 1.66, 30.69], [2.13, 4.52, 49.4], [5.49, 4.52, 47.97], [2.11, 5.98, 48.32], [4.24, 5.98, 48.27], [0.02, 5.98, 48.29], [2.12, 4.52, 46.86], [5.52, 4.52, 46.16], [2.28, 4.53, 45.01], [5.72, 5.99, 44.82], [0.81, 5.99, 44.89], [3.46, 5.99, 44.92], [5.51, 4.52, 43.64], [2.14, 4.52, 42.92], [5.51, 4.52, 41.65], [2.15, 5.99, 41.65], [4.2, 5.98, 41.66], [0.09, 5.99, 41.65], [2.14, 4.52, 40.39], [5.5, 4.52, 39.66], [2.14, 4.52, 38.4], [5.51, 5.99, 38.4], [0.84, 5.98, 38.4], [3.45, 5.99, 38.4], [5.51, 4.52, 37.13], [2.14, 4.52, 36.41], [5.36, 4.53, 35.15], [1.92, 5.99, 35.26], [4.18, 5.99, 35.14], [0.1, 5.99, 35.19], [2.06, 4.52, 33.88], [5.59, 4.52, 33.24], [2.14, 4.55, 32.09], [5.58, 5.99, 31.78], [0.93, 5.99, 31.74], [3.44, 5.96, 31.78], [5.58, 4.45, 30.74], [2.13, 7.45, 49.4], [5.49, 7.45, 47.97], [2.11, 8.91, 48.32], [4.24, 8.91, 48.27], [0.02, 8.91, 48.29], [2.12, 7.45, 46.86], [5.52, 7.45, 46.16], [2.28, 7.46, 45.01], [5.72, 8.92, 44.82], [0.81, 8.92, 44.89], [3.46, 8.92, 44.92], [5.51, 7.45, 43.64], [2.14, 7.45, 42.92], [5.51, 7.45, 41.65], [2.15, 8.92, 41.65], [4.2, 8.91, 41.66], [0.09, 8.92, 41.65], [2.14, 7.45, 40.39], [5.5, 7.45, 39.66], [2.14, 7.45, 38.4], [5.51, 8.92, 38.4], [0.84, 8.91, 38.4], [3.45, 8.92, 38.4], [5.51, 7.45, 37.13], [2.14, 7.45, 36.41], [5.37, 7.46, 35.09], [1.94, 8.93, 35.24], [4.19, 8.92, 35.13], [0.11, 8.92, 35.16], [2.13, 7.44, 33.88], [5.56, 7.43, 33.2], [2.23, 7.46, 32.09], [5.61, 8.93, 31.76], [0.93, 8.91, 31.75], [3.44, 8.91, 31.78], [5.55, 7.44, 30.7], [2.13, 10.38, 49.4], [5.49, 10.38, 47.97], [2.11, 0.13, 48.32], [4.24, 0.13, 48.27], [0.02, 0.13, 48.29], [2.12, 10.38, 46.86], [5.52, 10.38, 46.16], [2.28, 10.38, 45.01], [5.72, 0.13, 44.82], [0.81, 0.13, 44.89], [3.46, 0.13, 44.92], [5.51, 10.38, 43.64], [2.14, 10.38, 42.92], [5.51, 10.38, 41.65], [2.15, 0.13, 41.65], [4.2, 0.13, 41.66], [0.09, 0.14, 41.65], [2.14, 10.38, 40.39], [5.5, 10.38, 39.66], [2.14, 10.38, 38.4], [5.51, 0.13, 38.4], [0.84, 0.13, 38.4], [3.45, 0.14, 38.4], [5.51, 10.38, 37.13], [2.14, 10.38, 36.41], [5.38, 10.38, 35.07], [1.93, 0.13, 35.23], [4.18, 0.13, 35.13], [0.11, 0.12, 35.17], [2.13, 10.38, 33.87], [5.54, 10.39, 33.18], [2.2, 10.37, 32.05], [5.53, 0.13, 31.74], [0.9, 0.12, 31.79], [3.42, 0.15, 31.78], [5.54, 10.39, 30.66]], "relaxed_positions_A": [[0.0, 8.78, 6.6], [5.24, 11.71, 6.74], [1.48, 5.85, 6.74], [3.49, 0.09, 8.71], [3.24, 5.76, 8.71], [1.81, 9.76, 8.94], [1.79, 2.08, 8.73], [4.92, 7.8, 8.94], [4.94, 3.77, 8.72], [0.09, 0.12, 8.9], [6.63, 5.73, 8.9], [5.05, 0.01, 10.85], [1.67, 5.84, 10.84], [3.36, 8.79, 11.73], [3.36, 2.93, 11.73], [1.76, 0.0, 12.62], [4.97, 5.86, 12.62], [6.72, 0.0, 14.56], [0.01, 5.86, 14.56], [5.04, 9.67, 14.65], [5.04, 2.04, 14.65], [1.68, 7.9, 14.65], [1.68, 3.82, 14.65], [3.37, 0.0, 14.74], [3.35, 5.86, 14.74], [1.61, 0.0, 16.68], [5.12, 5.86, 16.68], [0.0, 8.79, 17.57], [0.0, 2.93, 17.57], [5.12, 0.0, 18.46], [1.61, 5.86, 18.46], [3.35, 0.0, 20.4], [3.37, 5.86, 20.4], [1.68, 9.67, 20.49], [1.68, 2.04, 20.49], [5.04, 7.9, 20.49], [5.04, 3.82, 20.49], [0.01, 0.0, 20.58], [6.72, 5.86, 20.58], [4.97, 0.0, 22.52], [1.76, 5.86, 22.52], [3.36, 8.79, 23.41], [3.36, 2.93, 23.41], [1.72, -0.01, 24.43], [5.0, 5.85, 24.06], [6.69, 11.65, 26.4], [0.02, 5.95, 26.02], [4.98, 9.68, 26.49], [5.02, 2.01, 26.3], [1.7, 7.93, 26.26], [1.68, 3.88, 26.22], [3.33, 11.7, 26.54], [3.37, 5.92, 26.15], [1.61, 0.07, 28.53], [5.11, 5.99, 28.04], [6.61, 3.06, 28.96], [2.14, 1.59, 49.43], [5.49, 1.59, 48.01], [2.11, 3.05, 48.36], [4.24, 3.05, 48.31], [0.02, 3.05, 48.33], [2.12, 1.59, 46.9], [5.52, 1.59, 46.2], [2.28, 1.6, 45.05], [5.73, 3.06, 44.86], [0.81, 3.06, 44.93], [3.47, 3.06, 44.96], [5.51, 1.59, 43.68], [2.14, 1.59, 42.96], [5.51, 1.59, 41.69], [2.15, 3.06, 41.69], [4.2, 3.05, 41.7], [0.09, 3.06, 41.69], [2.15, 1.59, 40.43], [5.51, 1.59, 39.7], [2.15, 1.59, 38.44], [5.51, 3.06, 38.44], [0.84, 3.05, 38.44], [3.45, 3.06, 38.44], [5.51, 1.59, 37.17], [2.14, 1.59, 36.45], [5.38, 1.59, 35.15], [1.93, 3.05, 35.26], [4.19, 3.06, 35.18], [0.1, 3.06, 35.23], [2.1, 1.61, 33.89], [5.55, 1.59, 33.25], [2.09, 1.56, 32.06], [5.31, 3.06, 31.98], [1.03, 3.07, 31.57], [3.45, 3.07, 31.89], [5.54, 1.65, 30.72], [2.14, 4.52, 49.43], [5.49, 4.52, 48.01], [2.11, 5.98, 48.36], [4.24, 5.98, 48.31], [0.02, 5.98, 48.33], [2.12, 4.52, 46.9], [5.52, 4.52, 46.2], [2.28, 4.53, 45.05], [5.73, 5.99, 44.86], [0.81, 5.99, 44.93], [3.47, 5.99, 44.96], [5.51, 4.52, 43.68], [2.14, 4.52, 42.96], [5.51, 4.52, 41.69], [2.15, 5.99, 41.69], [4.2, 5.98, 41.7], [0.09, 5.99, 41.69], [2.15, 4.52, 40.43], [5.51, 4.52, 39.7], [2.15, 4.52, 38.44], [5.51, 5.99, 38.44], [0.84, 5.98, 38.44], [3.45, 5.99, 38.44], [5.51, 4.52, 37.17], [2.14, 4.52, 36.45], [5.38, 4.53, 35.16], [1.94, 5.99, 35.27], [4.2, 5.99, 35.18], [0.11, 5.99, 35.21], [2.09, 4.52, 33.91], [5.55, 4.52, 33.27], [2.14, 4.55, 32.1], [5.59, 5.99, 31.82], [0.93, 5.99, 31.78], [3.44, 5.97, 31.8], [5.59, 4.46, 30.77], [2.14, 7.45, 49.43], [5.49, 7.45, 48.01], [2.11, 8.91, 48.36], [4.24, 8.91, 48.31], [0.02, 8.91, 48.33], [2.12, 7.45, 46.9], [5.52, 7.45, 46.2], [2.28, 7.45, 45.05], [5.73, 8.92, 44.86], [0.81, 8.91, 44.93], [3.47, 8.92, 44.96], [5.51, 7.45, 43.68], [2.14, 7.45, 42.96], [5.51, 7.45, 41.69], [2.15, 8.92, 41.69], [4.2, 8.91, 41.7], [0.09, 8.92, 41.69], [2.15, 7.45, 40.43], [5.51, 7.45, 39.7], [2.15, 7.45, 38.44], [5.51, 8.92, 38.44], [0.84, 8.91, 38.44], [3.45, 8.92, 38.44], [5.51, 7.45, 37.17], [2.14, 7.45, 36.45], [5.39, 7.46, 35.11], [1.96, 8.93, 35.25], [4.21, 8.92, 35.17], [0.12, 8.92, 35.18], [2.16, 7.44, 33.9], [5.54, 7.44, 33.23], [2.24, 7.46, 32.09], [5.63, 8.93, 31.78], [0.92, 8.91, 31.79], [3.43, 8.92, 31.79], [5.56, 7.44, 30.73], [2.14, 10.38, 49.43], [5.49, 10.38, 48.01], [2.11, 0.13, 48.36], [4.24, 0.12, 48.31], [0.02, 0.13, 48.33], [2.12, 10.38, 46.9], [5.52, 10.38, 46.2], [2.28, 10.38, 45.05], [5.73, 0.13, 44.86], [0.81, 0.13, 44.93], [3.47, 0.13, 44.96], [5.51, 10.38, 43.68], [2.14, 10.38, 42.96], [5.51, 10.38, 41.69], [2.15, 0.13, 41.69], [4.2, 0.12, 41.7], [0.09, 0.13, 41.69], [2.15, 10.38, 40.43], [5.51, 10.38, 39.7], [2.15, 10.38, 38.44], [5.51, 0.13, 38.44], [0.84, 0.12, 38.44], [3.45, 0.13, 38.44], [5.51, 10.38, 37.17], [2.14, 10.38, 36.45], [5.4, 10.38, 35.09], [1.95, 0.13, 35.24], [4.2, 0.13, 35.17], [0.11, 0.12, 35.2], [2.16, 10.38, 33.89], [5.52, 10.39, 33.21], [2.2, 10.37, 32.05], [5.51, 0.13, 31.77], [0.89, 0.13, 31.86], [3.42, 0.15, 31.8], [5.54, 10.4, 30.69]], "largest_force_eV_per_A": 0.022}, "notes_on_the_results": {"warnings": ["SrGa₂Te₄'s bare levels, and so the dipole, are those of its partly filled plane, and may be far from a real surface's. So may the line-up, where the crystals hardly bond.", "The slab of TiO₂ carries a field, by which its levels are put 0.12 eV lower at the interface than in its middle. The values are less sure for that.", "In r²SCAN's narrower gaps the two crystals' bands overlap, so charge that passes between them may make the offsets too small."]}, "run_times": ["structure search with the learned potential PET-MAD and D3 (200 atoms): 405 s on 16 vCPUs (Intel Xeon).", "r²SCAN+rVV10 potentials and edges of a bulk crystal in our DFT code, 2 runs (6 to 14 atoms): 4 to 12 s each on 16 vCPUs (AMD EPYC, Intel Xeon).", "HSE06 band edges of a bulk crystal in our DFT code, 2 runs (6 to 14 atoms): 6 to 17 s each on 16 vCPUs (AMD EPYC).", "r²SCAN+rVV10 relaxation of a slab in our DFT code, 3 runs (56 to 200 atoms): 77 to 1,101 s each on 16 vCPUs (AMD EPYC, Intel Xeon).", "r²SCAN+rVV10 single point of a slab in our DFT code, 3 runs (56 to 200 atoms): 61 to 229 s each on 16 vCPUs (AMD EPYC)."]}